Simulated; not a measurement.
{"material": "Pm-3m TiIr₃(111) on P-31m PbSb₂O₆(11-20)", "family": "metals on semiconductors and insulators", "design": {"substrate": "PbSb2O6", "film": "TiIr3", "fit": 1}, "method": "One abrupt interface between two stoichiometric slabs in vacuum, at 0 K, with the film strained to the substrate. Indices are on the axes of each space group's standard setting. Each crystal was relaxed beforehand in r²SCAN+rVV10 in VASP. The learned potential PET-MAD ranked its faces and endings, and with D3 chose the arrangement, and but for magnetic metals and some other magnets set the film's thinning and inner displacements and each slab's far face, which DFT holds as they are. r²SCAN+rVV10 in our DFT code (PAW, 480 eV, dipole correction) relaxed up to 6 Å on each side of the interface, and the same atoms of each slab alone, for up to three pairs of endings. The values are those of the pair with the highest work of separation less the cost of its two cuts, which is the potential's less what the bare slabs gain in DFT. Band edges are those of the unstrained bulk crystals in HSE06, plus any spin–orbit shift from r²SCAN in VASP, lined up by the atoms' potentials in each slab's middle, and followed to the interface along any field there.", "check_against_measurements": {"summary": "The barriers were compared with published measurements on 249 pairs, whatever face was measured and with a pair's two barriers related by its measured gap, and were 0.45 eV off for electrons and 0.53 for holes (root mean square), with the largest misses on wide gaps. Their differences between two substrates under one metal beat predicting none, though for electrons only narrowly without the gaps of over 5 eV, but those between two metals on one substrate didn't: they were 0.44 eV off against 0.38, though 70% of those measured at 0.2 eV or more had the right sign. The works were compared with those of 62 pairs, mostly from liquid drops on ceramics or glass and then raised by 28% (the median by which the solid metals' calculated surface energies exceed their liquids' measured surface tensions), and were 0.76 J/m² too high on average, most of all on nitrides, SiC and diamond, and their differences were worse than predicting none (1.04 against 0.54 J/m²). The dipole is unchecked. Where two metals' barriers were calculated to differ by 0.65 eV or more, the measured difference was typically a third of that, so a ranking of metals is the calculation's, and may not hold in real contacts. The 25 electron barriers that were calculated at 0.6 eV or less, with 1.5 eV or more for holes, were 0.5 eV too low on average. About a fifth of the library was added after this comparison: most of its magnets, ordered alloys and semimetals, every crystal of over 24 atoms, and those with Pr, Nd or a noble gas. Eleven electron barriers with those metals, seven of them Cr's, were then 0.77 eV off, or 0.43 without Cr on BN, which was 2.2 eV too low. Three more were stopped unfinished.", "properties": {"electron barrier": {"bar": "missed, with an error in a change of substrate of 0.63 eV, against a bar of 0.40 and 1.31 for predicting no change", "least_change_taken_as_resolved": "0.65 eV"}, "hole barrier": {"bar": "missed, with an error in a change of substrate of 0.80 eV, against a bar of 0.40 and 1.71 for predicting no change", "least_change_taken_as_resolved": "0.8 eV"}}, "failed": {"a barrier's change between two metals on one substrate": "an error of 0.44 eV, against a bar of 0.40 and 0.38 for predicting no change", "work of separation": "an error in a change of 1.04 J/m², against a bar of 0.45 and 0.54 for predicting no change"}}, "known_limit": "Against measurements of liquid metals on crystals with a gap, this method's works of separation did worse than predicting no change. They are those of ideal, clean faces, and can be many times the measured ones, above all on diamond, SiC and nitrides.", "warnings": ["Nothing tests how far the two crystals would react in time, or whether this interface could be grown. Other faces, endings or oxygen contents can give very different values."], "caution": "Some of these results are doubtful; see the notes after them.", "substrate": {"formula": "PbSb2O6", "space_group": "P-31m", "lattice_lengths_A": [5.313, 5.313, 5.35], "face": "(11-20)", "cells_in_the_ending": 1, "outer_planes_before_relaxing": "O₂, O at 0.4 Å, PbSb₂ at 1.0 Å, O at 1.6 Å", "on_the_relaxed_bare_face": "each element's outermost atom lies at a depth of 0.0 Å for O, 0.8 Å for Pb and 1.1 Å for Sb", "hse06_gap_eV": 3.21, "r2scan_rvv10_gap_without_spin_orbit_coupling_eV": 2.53, "spin_orbit_coupling_included": true, "bare_ionisation_energy_eV": 7.43, "bare_electron_affinity_eV": 4.22}, "film": {"formula": "TiIr3", "space_group": "Pm-3m", "lattice_lengths_A": [3.841, 3.841, 3.841], "face": "(111)", "cells_in_the_ending": 1, "outer_planes_before_relaxing": "TiIr₃, TiIr₃ at 2.2 Å", "on_the_relaxed_bare_face": "each element's outermost atom lies at a depth of 0.0 Å for Ir and 0.0 Å for Ti", "note": "The lattice lengths are the unstrained crystal's, and the bare levels the strained film's.", "bare_work_function_eV": 5.2}, "fit": "2 cells of TiIr₃(111) on 1 of PbSb₂O₆(11-20), with [10-1] along [0001], in 49.2 Å² and 111 atoms; the film is strained by −1.5% and −2.2% in the plane and +0.9% along its normal", "values": {"electron_barrier_eV": 0.9, "hole_barrier_eV": 2.32, "work_of_separation_J_per_m2": 2.66, "shortest_distance_across_A": 1.93, "interface_dipole_eV": 0.08}, "standard_errors": {}, "definitions": {"electron_barrier_eV": "The substrate's conduction edge less the Fermi level.", "hole_barrier_eV": "The Fermi level less the substrate's valence edge.", "work_of_separation_J_per_m2": "The energy to part the interface into two relaxed slabs, with the film still strained.", "shortest_distance_across_A": "The shortest distance between an atom of the substrate and one of the film.", "interface_dipole_eV": "How far joining raises the film's levels against the substrate's, from where a common vacuum level puts them."}, "search": ["the learned potential PET-MAD, with D3's dispersion, relaxed 32 placings, and has a work of separation of 2.75 J/m² for this one", "PbSb₂O₆ ends, before relaxing and in one cell of its face, in O₂, O at 0.4 Å, PbSb₂ at 1.0 Å, O at 1.6 Å", "TiIr₃ ends, before relaxing and in one cell of its face, in TiIr₃, TiIr₃ at 2.2 Å"], "other_endings": [], "bonding": "shortest distance across 1.93 Å (Ti–O, the film's atom first); contacts within 1.17 times their covalent radii and 0.7 Å of both atoms' shortest: Ti–O 6.1 per nm² at 1.93–2.03 Å, Ir–O 10.2 per nm² at 2.08–2.26 Å, Ir–Sb 4.1 per nm² at 2.59–2.69 Å, Ir–Pb 2.0 per nm² at 3.18 Å", "structure": {"cell_A": [[5.35, 0.0, 0.0], [0.0, 9.203, 0.0], [0.0, 0.0, 44.8]], "symbols": "O O O Pb Sb Sb O O O O O O Pb Sb Sb O O O O O O Pb Sb Sb O O O O O O Pb Sb Sb O O O O O O Pb Sb Sb O O O O O O Pb Sb Sb O O O O O O Pb Sb Sb O O O Ti Ir Ir Ir Ti Ir Ir Ir Ti Ir Ir Ir Ti Ir Ir Ir Ti Ir Ir Ir Ti Ir Ir Ir Ti Ir Ir Ir Ti Ir Ir Ir Ti Ir Ir Ir Ti Ir Ir Ir Ti Ir Ir Ir Ti Ir Ir Ir", "substrate_atoms": 63, "positions_from_the_learned_potential_A": [[1.79, 1.72, 7.02], [1.78, 7.48, 7.02], [1.3, 4.6, 7.57], [0.47, 9.2, 7.85], [2.43, 6.13, 8.13], [2.43, 3.07, 8.13], [3.71, 4.6, 8.34], [3.76, 7.29, 9.11], [3.76, 1.9, 9.11], [1.49, 6.32, 9.86], [1.49, 2.88, 9.86], [1.62, 9.2, 10.02], [5.28, 4.6, 10.72], [2.7, 1.55, 10.75], [2.7, 7.65, 10.75], [3.78, 9.2, 11.39], [3.8, 2.85, 11.79], [3.8, 6.35, 11.79], [1.57, 1.75, 12.41], [1.57, 7.46, 12.41], [1.57, 4.6, 12.77], [0.0, 9.2, 13.41], [2.68, 6.14, 13.41], [2.68, 3.07, 13.41], [3.78, 4.6, 14.06], [3.78, 7.46, 14.42], [3.78, 1.75, 14.42], [1.57, 6.35, 15.06], [1.57, 2.86, 15.06], [1.57, 9.2, 15.43], [0.0, 4.6, 16.07], [2.68, 1.53, 16.07], [2.68, 7.67, 16.07], [3.78, 9.2, 16.71], [3.78, 2.86, 17.08], [3.78, 6.35, 17.08], [1.57, 1.75, 17.72], [1.57, 7.46, 17.72], [1.57, 4.6, 18.09], [0.0, 9.2, 18.73], [2.68, 6.14, 18.73], [2.68, 3.07, 18.73], [3.78, 4.6, 19.37], [3.78, 7.43, 19.78], [3.8, 1.78, 19.79], [1.53, 6.33, 20.39], [1.59, 2.91, 20.41], [1.58, 0.02, 20.74], [5.31, 4.59, 21.39], [2.67, 1.56, 21.41], [2.64, 7.65, 21.39], [3.75, 9.19, 22.05], [3.78, 2.73, 22.6], [3.63, 6.37, 22.52], [1.44, 1.75, 22.97], [1.45, 7.6, 23.03], [1.71, 4.61, 23.28], [5.29, 0.07, 23.86], [2.44, 6.29, 24.15], [2.47, 3.01, 24.13], [4.74, 4.47, 25.25], [4.22, 7.23, 24.98], [3.13, 0.69, 25.37], [2.03, 4.42, 37.68], [3.38, 2.13, 37.78], [4.7, 4.41, 37.78], [0.68, 2.13, 37.78], [4.7, 2.89, 35.63], [3.37, 5.19, 35.58], [2.03, 2.88, 35.58], [0.69, 5.19, 35.58], [4.7, 5.95, 33.35], [0.69, 3.65, 33.35], [2.03, 5.95, 33.35], [3.36, 3.65, 33.35], [2.03, 4.42, 31.11], [3.37, 2.11, 31.13], [4.7, 4.41, 31.12], [0.69, 2.11, 31.13], [4.7, 2.88, 28.86], [3.37, 5.17, 28.86], [2.03, 2.88, 28.86], [0.69, 5.18, 28.88], [4.74, 5.99, 26.43], [0.68, 3.63, 26.69], [1.99, 5.95, 26.69], [3.37, 3.65, 26.63], [4.71, 9.03, 37.68], [0.71, 6.73, 37.78], [2.03, 9.01, 37.78], [3.36, 6.73, 37.78], [2.03, 7.49, 35.63], [0.69, 0.59, 35.58], [4.7, 7.48, 35.58], [3.36, 0.59, 35.58], [2.03, 1.35, 33.35], [3.36, 8.25, 33.35], [4.7, 1.35, 33.35], [0.69, 8.25, 33.35], [4.7, 9.0, 31.14], [0.69, 6.71, 31.11], [2.03, 9.01, 31.13], [3.37, 6.7, 31.11], [2.03, 7.47, 28.88], [0.66, 0.6, 28.92], [4.68, 7.46, 28.89], [3.33, 0.56, 28.89], [1.98, 1.33, 26.76], [3.43, 8.24, 26.68], [4.71, 1.34, 26.72], [0.75, 8.23, 26.81]], "relaxed_positions_A": [[1.79, 1.72, 7.02], [1.78, 7.48, 7.02], [1.3, 4.6, 7.57], [0.47, 9.2, 7.85], [2.43, 6.13, 8.13], [2.43, 3.07, 8.13], [3.71, 4.6, 8.34], [3.76, 7.29, 9.11], [3.76, 1.9, 9.11], [1.49, 6.32, 9.86], [1.49, 2.88, 9.86], [1.62, 9.2, 10.02], [5.28, 4.6, 10.72], [2.7, 1.55, 10.75], [2.7, 7.65, 10.75], [3.78, 9.2, 11.39], [3.8, 2.85, 11.79], [3.8, 6.35, 11.79], [1.57, 1.75, 12.41], [1.57, 7.46, 12.41], [1.57, 4.6, 12.77], [0.0, 9.2, 13.41], [2.68, 6.14, 13.41], [2.68, 3.07, 13.41], [3.78, 4.6, 14.06], [3.78, 7.46, 14.42], [3.78, 1.75, 14.42], [1.57, 6.35, 15.06], [1.57, 2.86, 15.06], [1.57, 9.2, 15.43], [0.0, 4.6, 16.07], [2.68, 1.53, 16.07], [2.68, 7.67, 16.07], [3.78, 9.2, 16.71], [3.78, 2.86, 17.08], [3.78, 6.35, 17.08], [1.57, 1.75, 17.72], [1.57, 7.46, 17.72], [1.57, 4.6, 18.09], [0.0, 9.2, 18.73], [2.68, 6.14, 18.73], [2.68, 3.07, 18.73], [3.78, 4.6, 19.37], [3.77, 7.45, 19.74], [3.8, 1.79, 19.78], [1.53, 6.34, 20.36], [1.58, 2.89, 20.37], [1.58, 0.02, 20.69], [5.28, 4.55, 21.46], [2.65, 1.56, 21.4], [2.63, 7.66, 21.36], [3.74, 9.19, 22.01], [3.73, 2.71, 22.62], [3.66, 6.35, 22.44], [1.36, 1.78, 22.89], [1.48, 7.56, 22.99], [1.74, 4.59, 23.24], [5.26, 0.03, 23.86], [2.49, 6.26, 24.11], [2.36, 2.96, 24.16], [4.81, 4.51, 25.18], [4.21, 7.2, 24.9], [3.13, 0.74, 25.23], [2.09, 4.45, 37.62], [3.45, 2.15, 37.72], [4.77, 4.43, 37.72], [0.75, 2.15, 37.72], [4.76, 2.91, 35.58], [3.43, 5.21, 35.52], [2.09, 2.9, 35.52], [0.75, 5.21, 35.52], [4.77, 5.97, 33.29], [0.75, 3.67, 33.29], [2.09, 5.97, 33.29], [3.43, 3.67, 33.29], [2.09, 4.44, 31.05], [3.43, 2.13, 31.06], [4.76, 4.43, 31.05], [0.76, 2.14, 31.06], [4.78, 2.9, 28.81], [3.43, 5.19, 28.8], [2.1, 2.91, 28.8], [0.75, 5.2, 28.82], [4.78, 6.0, 26.43], [0.76, 3.64, 26.55], [2.04, 5.98, 26.64], [3.44, 3.69, 26.51], [4.77, 9.05, 37.62], [0.77, 6.76, 37.72], [2.09, 9.04, 37.72], [3.42, 6.75, 37.72], [2.09, 7.51, 35.58], [0.76, 0.61, 35.52], [4.77, 7.51, 35.52], [3.43, 0.61, 35.52], [2.09, 1.37, 33.29], [3.43, 8.27, 33.29], [4.77, 1.37, 33.29], [0.75, 8.27, 33.29], [4.76, 9.03, 31.07], [0.74, 6.73, 31.06], [2.09, 9.04, 31.06], [3.42, 6.72, 31.05], [2.09, 7.51, 28.86], [0.72, 0.62, 28.83], [4.74, 7.5, 28.84], [3.41, 0.59, 28.83], [2.05, 1.36, 26.7], [3.47, 8.26, 26.6], [4.79, 1.35, 26.64], [0.8, 8.24, 26.75]], "largest_force_eV_per_A": 0.073}, "notes_on_the_results": {"warnings": ["The joined cell has rearranged, moving an atom of O in PbSb₂O₆ by 1.2 Å, and another search could end elsewhere.", "The crystals have begun to react or mix, and the values include that. These atoms have lost at least half of their shortest bonds to their own crystal, and are bonded to the other: 1 O of PbSb₂O₆ (from Sb to Ti)."]}, "run_times": ["structure search with the learned potential PET-MAD and D3 (111 atoms): 299 s on 16 vCPUs (AMD EPYC).", "r²SCAN+rVV10 potentials and edges of a bulk crystal in our DFT code (9 atoms): 5 s on 16 vCPUs (AMD EPYC).", "HSE06 band edges of a bulk crystal in our DFT code (9 atoms): 10 s on 16 vCPUs (AMD EPYC).", "r²SCAN+rVV10 relaxation of a slab in our DFT code, 3 runs (48 to 111 atoms): 130 to 424 s each on 16 vCPUs (Intel Xeon).", "r²SCAN+rVV10 single point of a slab in our DFT code, 3 runs (48 to 111 atoms): 74 to 309 s each on 16 vCPUs (Intel Xeon)."]}